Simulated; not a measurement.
{"material": "P2₁/m Bi₂In₄S₉(100) on Pnma Na₂S₅(011)", "family": "junctions of semiconductors and insulators", "design": {"substrate": "Na2S5", "film": "Bi2In4S9", "fit": 1}, "method": "One abrupt interface between two stoichiometric slabs in vacuum, at 0 K, with the film strained to the substrate. Indices are on the axes of each space group's standard setting. Each crystal was relaxed beforehand in r²SCAN+rVV10 in VASP. The learned potential PET-MAD ranked its faces and endings, and with D3 chose the arrangement, and but for magnetic metals and some other magnets set the film's thinning and inner displacements and each slab's far face, which DFT holds as they are. r²SCAN+rVV10 in our DFT code (PAW, 480 eV, dipole correction) relaxed up to 6 Å on each side of the interface, and the same atoms of each slab alone, for up to three pairs of endings. The values are those of the pair with the highest work of separation less the cost of its two cuts, which is the potential's less what the bare slabs gain in DFT. Band edges are those of the unstrained bulk crystals in HSE06, plus any spin–orbit shift from r²SCAN in VASP, lined up by the atoms' potentials in each slab's middle, and followed to the interface along any field there.", "check_against_measurements": {"summary": "The valence offsets were compared with published measurements on 103 pairs, whatever face was measured, and the conduction offsets on 40, many of them derived from measured gaps. They were 0.91 and 0.93 eV off (root mean square). Half of the valence offsets were within 0.38 eV, but 19 missed by over 1 eV, and the worst by 3.9 eV. Sorted afterwards, those with a face that is said to be made neutral by a partly filled plane, or with a warning of a field, did no better than predicting no change, and those with a gap of over 6 eV were about 1.2 eV off. The work and the dipole are unchecked. About a fifth of the library was added after this comparison: most of its magnets, ordered alloys and semimetals, every crystal of over 24 atoms, and those with Pr, Nd or a noble gas.", "properties": {"valence offset": {"bar": "missed, with a mean error in a change of 0.92 eV, against a bar of 0.35 and 1.76 for predicting no change", "least_change_taken_as_resolved": "0.95 eV"}, "conduction offset": {"bar": "missed, with a mean error in a change of 0.70 eV, against a bar of 0.35 and 1.42 for predicting no change", "least_change_taken_as_resolved": "0.95 eV"}}}, "warnings": ["Only those faces of Na₂S₅ that have small cells were tried, so it may have one of lower energy.", "Only those faces of Bi₂In₄S₉ that have small cells were tried, so it may have one of lower energy.", "Nothing tests how far the two crystals would react in time, or whether this interface could be grown. Other faces, endings or oxygen contents can give very different values."], "caution": "Some of these results are doubtful; see the notes after them.", "substrate": {"formula": "Na2S5", "space_group": "Pnma", "lattice_lengths_A": [7.573, 14.385, 5.74], "face": "(011)", "cells_in_the_ending": 1, "outer_planes_before_relaxing": "NaS₄, S₄ at 1.5 Å, Na₂S₂ at 2.5 Å, Na₄ at 2.9 Å (the cut goes through a plane of Na₂S₈, and leaves it partly filled, with NaS₄)", "on_the_relaxed_bare_face": "each element's outermost atom lies at a depth of 0.0 Å for S and 0.7 Å for Na", "hse06_gap_eV": 2.78, "r2scan_rvv10_gap_without_spin_orbit_coupling_eV": 1.96, "spin_orbit_coupling_included": false, "bare_ionisation_energy_eV": 5.29, "bare_electron_affinity_eV": 2.51}, "film": {"formula": "Bi2In4S9", "space_group": "P2_1/m", "lattice_lengths_A": [11.127, 3.925, 16.244], "face": "(100)", "cells_in_the_ending": 1, "outer_planes_before_relaxing": "S₂, In₂ at 1.4 Å, S at 2.4 Å, S at 2.9 Å (the cut goes through a plane of S₃, and leaves it partly filled, with S₂)", "on_the_relaxed_bare_face": "each element's outermost atom lies at a depth of 0.0 Å for S, 1.0 Å for In and 5.3 Å for Bi", "note": "The lattice lengths are the unstrained crystal's, and the bare levels the strained film's.", "hse06_gap_eV": 2.3, "r2scan_rvv10_gap_without_spin_orbit_coupling_eV": 2.06, "spin_orbit_coupling_included": true, "bare_ionisation_energy_eV": 7.55, "bare_electron_affinity_eV": 5.24}, "fit": "2 cells of Bi₂In₄S₉(100) on 1 of Na₂S₅(011), with [010] along [100], in 117.3 Å² and 232 atoms; the film is strained by −3.5% and −4.7% in the plane and +3.4% along its normal", "values": {"valence_offset_eV": -1.79, "conduction_offset_eV": -2.26, "work_of_separation_J_per_m2": 0.15, "shortest_distance_across_A": 2.83, "interface_dipole_eV": 0.47, "alignment": "staggered (type II), with the lower conduction edge in Bi₂In₄S₉ and the higher valence edge in Na₂S₅"}, "standard_errors": {}, "definitions": {"valence_offset_eV": "The film's valence edge less the substrate's.", "conduction_offset_eV": "The film's conduction edge less the substrate's.", "work_of_separation_J_per_m2": "The energy to part the interface into two relaxed slabs, with the film still strained.", "shortest_distance_across_A": "The shortest distance between an atom of the substrate and one of the film.", "interface_dipole_eV": "How far joining raises the film's levels against the substrate's, from where a common vacuum level puts them."}, "search": ["the learned potential PET-MAD, with D3's dispersion, relaxed 32 placings, and has a work of separation of 0.19 J/m² for this one", "Na₂S₅ ends, before relaxing and in one cell of its face, in NaS₄, S₄ at 1.5 Å, Na₂S₂ at 2.5 Å, Na₄ at 2.9 Å (the cut goes through a plane of Na₂S₈, and leaves it partly filled, with NaS₄)", "Bi₂In₄S₉ ends, before relaxing and in one cell of its face, in S₂, In₂ at 1.4 Å, S at 2.4 Å, S at 2.9 Å (the cut goes through a plane of S₃, and leaves it partly filled, with S₂)"], "other_endings": [], "bonding": "shortest distance across 2.83 Å (S–Na, the film's atom first); contacts within 1.17 times their covalent radii and 0.7 Å of both atoms' shortest: S–Na 0.9 per nm² at 2.83 Å", "structure": {"cell_A": [[7.573, 0.0, 0.0], [0.0, 15.488, 0.0], [0.0, 0.0, 64.0]], "symbols": "S S Na S S S S S S S S Na Na Na Na Na Na S S S S S S S S S S Na Na S S S S S S S S S S Na Na Na Na Na Na S S S S S S S S S S Na Na S S S S S S S S S S Na Na Na Na Na Na S S S S S S S S S S Na Na S S S S S S S S S S Na Na Na Na Na Na S S S S S S S S Na S S S S In In S S S In S In Bi Bi S S S S S S Bi Bi In S In S S S S S In In In In S S S S S In S In Bi Bi S S S S S S Bi Bi In S In S S S In In S S S S In In S S S In S In Bi Bi S S S S S S Bi Bi In S In S S S S S In In In In S S S S S In S In Bi Bi S S S S S S Bi Bi In S In S S S In In S S", "substrate_atoms": 112, "positions_from_the_learned_potential_A": [[5.11, 3.13, 7.6], [6.46, 11.02, 7.44], [7.29, 7.17, 8.27], [7.16, 12.92, 7.69], [4.28, 5.03, 7.74], [4.23, 1.88, 8.96], [7.28, 9.83, 8.96], [6.08, 13.82, 9.16], [5.2, 5.99, 9.33], [2.26, 14.19, 10.13], [1.57, 6.33, 10.08], [7.1, 4.09, 10.3], [4.17, 12.02, 10.12], [3.79, 8.11, 10.55], [7.52, 0.33, 10.47], [0.38, 12.16, 10.58], [3.39, 4.19, 10.61], [5.28, 2.03, 10.74], [6.04, 9.83, 10.6], [1.5, 2.4, 11.66], [2.23, 10.21, 11.58], [3.45, 14.32, 11.78], [0.34, 6.54, 11.74], [4.85, 5.18, 12.96], [6.5, 12.93, 12.96], [0.32, 3.41, 13.02], [3.45, 11.14, 12.95], [7.56, 9.17, 13.05], [3.78, 1.38, 13.09], [7.26, 14.85, 13.2], [4.1, 7.1, 13.21], [2.7, 13.05, 13.26], [1.1, 5.32, 13.23], [4.1, 3.97, 14.46], [7.26, 11.71, 14.46], [6.03, 0.35, 14.53], [5.33, 8.1, 14.53], [2.25, 0.71, 15.43], [1.54, 8.46, 15.43], [7.18, 6.2, 15.53], [4.18, 13.95, 15.53], [3.79, 10.17, 15.77], [0.0, 2.43, 15.77], [0.39, 14.14, 16.01], [3.39, 6.39, 16.01], [5.33, 4.14, 16.11], [6.03, 11.89, 16.11], [1.54, 4.5, 17.01], [2.25, 12.24, 17.01], [3.48, 0.88, 17.07], [0.31, 8.63, 17.07], [4.87, 7.31, 18.3], [6.49, 15.05, 18.3], [0.31, 5.51, 18.32], [3.48, 13.25, 18.32], [0.0, 11.23, 18.43], [3.79, 3.49, 18.43], [7.26, 1.47, 18.55], [4.1, 9.22, 18.55], [2.71, 15.16, 18.56], [1.08, 7.41, 18.56], [4.1, 6.1, 19.79], [7.26, 13.84, 19.79], [6.03, 2.48, 19.86], [5.33, 10.22, 19.86], [2.25, 2.84, 20.76], [1.54, 10.58, 20.76], [7.18, 8.33, 20.86], [4.18, 0.59, 20.86], [3.79, 12.3, 21.1], [0.0, 4.55, 21.1], [0.39, 0.78, 21.34], [3.39, 8.52, 21.34], [5.33, 6.27, 21.44], [6.03, 14.01, 21.44], [1.54, 6.63, 22.34], [2.25, 14.37, 22.34], [3.48, 3.01, 22.41], [0.31, 10.76, 22.41], [4.89, 9.39, 23.65], [6.5, 1.7, 23.61], [0.3, 7.62, 23.65], [3.48, 15.37, 23.65], [7.55, 13.36, 23.76], [3.76, 5.56, 23.84], [7.23, 3.6, 23.93], [4.11, 11.3, 23.87], [2.71, 1.79, 23.9], [1.07, 9.54, 23.9], [4.14, 8.16, 25.16], [7.21, 0.43, 25.1], [6.01, 4.53, 25.31], [5.3, 12.31, 25.21], [2.19, 4.82, 26.19], [1.55, 12.64, 25.97], [7.2, 10.47, 26.19], [4.11, 2.63, 26.31], [3.72, 14.4, 26.38], [0.04, 6.64, 26.37], [0.31, 2.74, 26.91], [3.44, 10.68, 26.74], [5.35, 8.4, 26.82], [5.99, 0.57, 26.73], [1.6, 8.72, 27.46], [2.26, 0.89, 27.69], [3.36, 4.97, 27.88], [0.38, 12.89, 27.66], [0.4, 9.7, 28.84], [3.35, 1.86, 29.11], [3.61, 7.59, 29.01], [2.56, 3.74, 29.37], [1.15, 11.63, 29.09], [6.37, 8.47, 56.13], [0.69, 4.7, 56.56], [6.37, 4.04, 55.11], [0.68, 7.09, 55.53], [6.36, 1.67, 54.45], [6.36, 6.07, 53.66], [0.68, 14.23, 52.75], [0.68, 1.31, 52.77], [0.68, 3.48, 51.45], [6.36, 5.08, 51.35], [6.36, 9.07, 51.24], [6.36, 13.88, 50.88], [0.68, 6.87, 50.68], [0.68, 10.85, 50.85], [6.36, 0.97, 50.75], [0.68, 14.56, 48.68], [6.36, 4.69, 48.61], [6.36, 8.71, 48.63], [0.68, 1.65, 48.56], [0.68, 6.44, 48.06], [0.68, 10.44, 48.05], [6.36, 12.05, 47.99], [6.36, 14.14, 46.66], [6.36, 1.19, 46.67], [0.68, 10.02, 45.49], [6.36, 6.78, 45.44], [0.68, 3.75, 45.4], [0.68, 14.05, 44.97], [6.36, 2.82, 44.15], [6.36, 8.91, 44.06], [0.68, 5.86, 43.86], [0.68, 11.95, 43.77], [6.36, 0.72, 42.96], [6.36, 11.03, 42.53], [0.68, 7.99, 42.48], [6.36, 4.75, 42.43], [0.68, 13.59, 41.25], [0.68, 0.64, 41.26], [0.68, 2.72, 39.92], [6.36, 4.33, 39.87], [6.36, 8.34, 39.87], [6.36, 13.11, 39.37], [0.68, 6.06, 39.3], [0.68, 10.09, 39.31], [6.36, 0.2, 39.24], [0.68, 13.78, 37.15], [6.35, 3.92, 37.05], [6.36, 7.89, 37.24], [0.68, 0.88, 37.07], [0.67, 5.7, 36.68], [0.68, 9.69, 36.62], [6.34, 11.22, 36.24], [6.36, 13.54, 35.15], [6.36, 0.6, 35.18], [0.67, 8.67, 34.28], [0.69, 13.16, 33.47], [6.39, 7.74, 32.37], [0.69, 10.78, 32.93], [6.34, 10.17, 31.5], [0.72, 6.35, 31.74], [2.58, 8.47, 56.13], [4.47, 4.7, 56.56], [2.58, 4.04, 55.11], [4.47, 7.09, 55.53], [2.58, 1.67, 54.45], [2.58, 6.07, 53.66], [4.46, 14.23, 52.75], [4.47, 1.31, 52.77], [4.47, 3.48, 51.45], [2.57, 5.08, 51.35], [2.57, 9.07, 51.24], [2.57, 13.88, 50.88], [4.47, 6.87, 50.68], [4.46, 10.85, 50.85], [2.57, 0.97, 50.75], [4.47, 14.56, 48.68], [2.57, 4.69, 48.61], [2.58, 8.71, 48.63], [4.47, 1.65, 48.56], [4.47, 6.44, 48.06], [4.47, 10.44, 48.05], [2.57, 12.05, 47.99], [2.58, 14.14, 46.66], [2.57, 1.19, 46.67], [4.47, 10.02, 45.49], [2.57, 6.78, 45.44], [4.47, 3.75, 45.4], [4.47, 14.05, 44.97], [2.57, 2.82, 44.15], [2.58, 8.91, 44.06], [4.47, 5.86, 43.86], [4.47, 11.95, 43.77], [2.58, 0.72, 42.96], [2.57, 11.03, 42.53], [4.47, 7.99, 42.48], [2.58, 4.75, 42.43], [4.47, 13.59, 41.25], [4.47, 0.64, 41.26], [4.47, 2.72, 39.92], [2.57, 4.33, 39.87], [2.57, 8.34, 39.87], [2.57, 13.11, 39.37], [4.47, 6.06, 39.3], [4.47, 10.09, 39.31], [2.57, 0.2, 39.24], [4.47, 13.79, 37.16], [2.57, 3.92, 37.05], [2.56, 7.89, 37.24], [4.46, 0.89, 37.07], [4.46, 5.7, 36.68], [4.46, 9.65, 36.63], [2.59, 11.22, 36.24], [2.58, 13.53, 35.16], [2.57, 0.6, 35.18], [4.49, 8.53, 34.28], [4.47, 13.13, 33.48], [2.57, 7.72, 32.54], [4.48, 10.73, 33.04], [2.62, 10.11, 31.52], [4.45, 6.53, 31.46]], "relaxed_positions_A": [[5.11, 3.13, 7.6], [6.46, 11.02, 7.44], [7.29, 7.17, 8.27], [7.16, 12.92, 7.69], [4.28, 5.03, 7.74], [4.23, 1.88, 8.96], [7.28, 9.83, 8.96], [6.08, 13.82, 9.16], [5.2, 5.99, 9.33], [2.26, 14.19, 10.13], [1.57, 6.33, 10.08], [7.1, 4.09, 10.3], [4.17, 12.02, 10.12], [3.79, 8.11, 10.55], [7.52, 0.33, 10.47], [0.38, 12.16, 10.58], [3.39, 4.19, 10.61], [5.28, 2.03, 10.74], [6.04, 9.83, 10.6], [1.5, 2.4, 11.66], [2.23, 10.21, 11.58], [3.45, 14.32, 11.78], [0.34, 6.54, 11.74], [4.85, 5.18, 12.96], [6.5, 12.93, 12.96], [0.32, 3.41, 13.02], [3.45, 11.14, 12.95], [7.56, 9.17, 13.05], [3.78, 1.38, 13.09], [7.26, 14.85, 13.2], [4.1, 7.1, 13.21], [2.7, 13.05, 13.26], [1.1, 5.32, 13.23], [4.1, 3.97, 14.46], [7.26, 11.71, 14.46], [6.03, 0.35, 14.53], [5.33, 8.1, 14.53], [2.25, 0.71, 15.43], [1.54, 8.46, 15.43], [7.18, 6.2, 15.53], [4.18, 13.95, 15.53], [3.79, 10.17, 15.77], [0.0, 2.43, 15.77], [0.39, 14.14, 16.01], [3.39, 6.39, 16.01], [5.33, 4.14, 16.11], [6.03, 11.89, 16.11], [1.54, 4.5, 17.01], [2.25, 12.24, 17.01], [3.48, 0.88, 17.07], [0.31, 8.63, 17.07], [4.87, 7.31, 18.3], [6.49, 15.05, 18.3], [0.31, 5.51, 18.32], [3.48, 13.25, 18.32], [0.0, 11.23, 18.43], [3.79, 3.49, 18.43], [7.26, 1.47, 18.55], [4.1, 9.22, 18.55], [2.71, 15.16, 18.56], [1.08, 7.41, 18.56], [4.1, 6.1, 19.79], [7.26, 13.84, 19.79], [6.03, 2.48, 19.86], [5.33, 10.22, 19.86], [2.25, 2.84, 20.76], [1.54, 10.58, 20.76], [7.18, 8.33, 20.86], [4.18, 0.59, 20.86], [3.79, 12.3, 21.1], [0.0, 4.55, 21.1], [0.39, 0.78, 21.34], [3.39, 8.52, 21.34], [5.33, 6.27, 21.44], [6.03, 14.01, 21.44], [1.54, 6.63, 22.34], [2.25, 14.37, 22.34], [3.48, 3.01, 22.41], [0.31, 10.76, 22.41], [4.88, 9.4, 23.66], [6.49, 1.71, 23.62], [0.3, 7.63, 23.64], [3.49, 15.38, 23.64], [7.55, 13.38, 23.76], [3.77, 5.57, 23.83], [7.25, 3.61, 23.95], [4.09, 11.3, 23.89], [2.71, 1.8, 23.9], [1.07, 9.54, 23.9], [4.13, 8.18, 25.17], [7.24, 0.47, 25.12], [6.0, 4.55, 25.31], [5.31, 12.33, 25.2], [2.2, 4.84, 26.18], [1.53, 12.68, 25.99], [7.2, 10.5, 26.17], [4.14, 2.62, 26.27], [3.74, 14.41, 26.37], [0.03, 6.65, 26.37], [0.3, 2.78, 26.9], [3.42, 10.7, 26.71], [5.37, 8.42, 26.81], [6.0, 0.58, 26.75], [1.6, 8.74, 27.48], [2.24, 0.91, 27.66], [3.37, 4.95, 27.89], [0.39, 12.94, 27.7], [0.41, 9.74, 28.85], [3.3, 1.87, 29.13], [3.65, 7.56, 28.9], [2.5, 3.75, 29.36], [1.19, 11.66, 29.09], [6.36, 8.47, 56.17], [0.68, 4.7, 56.6], [6.36, 4.05, 55.15], [0.68, 7.09, 55.57], [6.36, 1.68, 54.49], [6.36, 6.08, 53.7], [0.68, 14.24, 52.79], [0.68, 1.32, 52.81], [0.68, 3.49, 51.49], [6.36, 5.09, 51.39], [6.36, 9.08, 51.28], [6.36, 13.89, 50.92], [0.68, 6.88, 50.72], [0.68, 10.86, 50.89], [6.36, 0.97, 50.79], [0.68, 14.57, 48.72], [6.36, 4.7, 48.65], [6.36, 8.72, 48.67], [0.68, 1.66, 48.6], [0.68, 6.45, 48.1], [0.68, 10.45, 48.09], [6.36, 12.06, 48.03], [6.36, 14.14, 46.7], [6.36, 1.2, 46.71], [0.68, 10.03, 45.53], [6.36, 6.79, 45.48], [0.68, 3.76, 45.44], [0.68, 14.06, 45.01], [6.36, 2.83, 44.19], [6.36, 8.92, 44.1], [0.68, 5.87, 43.9], [0.68, 11.96, 43.82], [6.36, 0.73, 43.0], [6.36, 11.03, 42.57], [0.68, 8.0, 42.52], [6.36, 4.76, 42.47], [0.68, 13.59, 41.29], [0.68, 0.65, 41.31], [0.68, 2.73, 39.96], [6.36, 4.34, 39.91], [6.36, 8.34, 39.91], [6.36, 13.12, 39.41], [0.68, 6.07, 39.34], [0.68, 10.09, 39.35], [6.36, 0.21, 39.28], [0.68, 13.79, 37.19], [6.36, 3.9, 37.12], [6.37, 7.88, 37.28], [0.68, 0.88, 37.08], [0.68, 5.69, 36.7], [0.68, 9.67, 36.61], [6.34, 11.23, 36.34], [6.36, 13.51, 35.18], [6.36, 0.58, 35.2], [0.66, 8.68, 34.27], [0.68, 13.16, 33.51], [6.38, 7.76, 32.28], [0.69, 10.79, 32.9], [6.31, 10.22, 31.49], [0.71, 6.39, 31.67], [2.58, 8.47, 56.17], [4.47, 4.7, 56.6], [2.58, 4.05, 55.15], [4.47, 7.09, 55.57], [2.57, 1.68, 54.49], [2.58, 6.08, 53.7], [4.46, 14.24, 52.79], [4.47, 1.32, 52.81], [4.46, 3.49, 51.49], [2.57, 5.09, 51.39], [2.57, 9.08, 51.28], [2.57, 13.89, 50.92], [4.47, 6.88, 50.72], [4.46, 10.86, 50.89], [2.57, 0.97, 50.79], [4.46, 14.57, 48.72], [2.57, 4.7, 48.65], [2.57, 8.72, 48.67], [4.47, 1.66, 48.6], [4.47, 6.45, 48.1], [4.47, 10.45, 48.09], [2.57, 12.06, 48.03], [2.57, 14.14, 46.7], [2.57, 1.2, 46.71], [4.47, 10.03, 45.53], [2.57, 6.79, 45.48], [4.47, 3.76, 45.44], [4.47, 14.06, 45.01], [2.57, 2.83, 44.19], [2.57, 8.92, 44.1], [4.47, 5.87, 43.9], [4.47, 11.96, 43.82], [2.58, 0.73, 43.0], [2.57, 11.03, 42.57], [4.47, 8.0, 42.52], [2.57, 4.76, 42.47], [4.47, 13.59, 41.29], [4.47, 0.65, 41.31], [4.46, 2.73, 39.96], [2.57, 4.34, 39.91], [2.57, 8.34, 39.91], [2.57, 13.12, 39.41], [4.46, 6.07, 39.34], [4.47, 10.09, 39.35], [2.57, 0.21, 39.28], [4.47, 13.79, 37.2], [2.57, 3.9, 37.12], [2.56, 7.88, 37.27], [4.47, 0.88, 37.08], [4.47, 5.7, 36.71], [4.46, 9.63, 36.62], [2.59, 11.23, 36.34], [2.57, 13.51, 35.18], [2.57, 0.58, 35.2], [4.49, 8.53, 34.29], [4.46, 13.14, 33.52], [2.57, 7.75, 32.48], [4.47, 10.73, 33.05], [2.63, 10.15, 31.51], [4.44, 6.55, 31.42]], "largest_force_eV_per_A": 0.024}, "notes_on_the_results": {"known_limit": "Bi₂In₄S₉'s gap here, which adds spin–orbit shifts from r²SCAN in VASP to HSE06's edges at a set of k-points, is probably wider than HSE06's own. ", "warnings": ["The slab of Na₂S₅ carries a field, by which its levels are put 0.16 eV higher at the interface than in its middle. The values are less sure for that.", "Na₂S₅'s bare levels, and so the dipole, are those of its partly filled plane, and may be far from a real surface's. So may the line-up, where the crystals hardly bond.", "Bi₂In₄S₉'s bare levels, and so the dipole, are those of its partly filled plane, and may be far from a real surface's. So may the line-up, where the crystals hardly bond.", "Alone, the slab of Bi₂In₄S₉ has rearranged, moving an atom of S by 1.2 Å, much as in the joined cell. Its bare levels are that slab's, and the work is measured against it."]}, "run_times": ["structure search with the learned potential PET-MAD and D3 (232 atoms): 594 s on 16 vCPUs (AMD EPYC).", "r²SCAN+rVV10 potentials and edges of a bulk crystal in our DFT code, 2 runs (28 to 30 atoms): 12 to 28 s each on 16 vCPUs (AMD EPYC).", "HSE06 band edges of a bulk crystal in our DFT code, 2 runs (28 to 30 atoms): 9 to 12 s each on 60 vCPUs (AMD EPYC).", "r²SCAN+rVV10 relaxation of a slab in our DFT code, 3 runs (112 to 232 atoms): 165 to 704 s each on 16 vCPUs (AMD EPYC, Intel Xeon).", "r²SCAN+rVV10 single point of a slab in our DFT code (232 atoms): 309 s on 60 vCPUs (Intel Xeon).", "r²SCAN+rVV10 single point of a slab in our DFT code, 2 runs (112 to 120 atoms): 110 to 134 s each on 16 vCPUs (Intel Xeon)."]}